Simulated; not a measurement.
{"property": "nucleation of a metal on a surface: a small cluster, flat against heaped", "metal": "Cu", "atoms": 6, "substrate": "α-cristobalite SiO₂(101) with 4.9 single silanols per nm²", "series": ["Cu clusters on α-cristobalite SiO₂(101) with 4.9 single silanols per nm², by the number of atoms", "Clusters of 6 atoms on α-cristobalite SiO₂(101) with 4.9 single silanols per nm², by the metal", "Clusters of 6 Cu atoms, by the substrate"], "slab": "The slab was cut from the bulk crystal, with two sheets of tetrahedra. Its lowest layers are held at the bulk's places, and their cut bonds are capped with H. Its top was annealed with the learned potential PET-MAD-S 1.6, and r²SCAN+rVV10 then chose among several forms. Its cell has 112 atoms.", "method": "Plane-wave PAW DFT, with a dipole correction, a 2×2 k-mesh and 0.03 eV of Gaussian smearing, from which the energies are extrapolated to none. r²SCAN+rVV10 (cutoff 570 eV) chose the structures. PBEsol (510 eV) and rev-vdW-DF2 (510 eV) relaxed those again wherever they give a value, with no wider search. All are on r²SCAN+rVV10's lattice. HSE06+D3(BJ) (510 eV) gives single points on r²SCAN+rVV10's structures. In the DFT code each final energy had a search for lower electronic states with collinear spins, which doesn't try every magnetic order. There is no spin–orbit, zero-point or thermal term, and no vibrations were calculated. The free atom is in each method's lowest state, which needn't be the real atom's.", "search": "The learned potentials PET-MAD-S v1.6.0 and PET-OMat-S v1.0.0 (with D3) and a third one relaxed 630 random, grown and altered starts, some of them as deep as the lone adatom, and any that split or came within 4.3 Å of its periodic image was dropped. r²SCAN+rVV10 at 450 eV on a 1×1 k-mesh shifted off Γ began to relax 28 of their low structures, and went on with 7, of which 3 had the full settings. A potential also chose some of the relaxations' steps, but every structure here ends on DFT's own forces (at most 0.06 eV/Å, or 0.08 in the other relaxed methods). The lone adatom was relaxed from a structure that another search had found.", "definitions": "A cluster is heaped if an atom sits on top of others, or stands over 1.2 Å above one and clearly further from the slab, so an upright one counts. Any other is called flat, and can be tilted, puckered or even three-dimensional. Either may be a saddle. One under which a bond of the slab has parted counts apart, as reacted. Reactions, alloying and defects weren't searched for. But for their difference, the energies are of the lower of flat and heaped, and a positive binding is a gain.", "known_errors": "This method missed our own marks against measurements. In r²SCAN+rVV10, dimers' binding on metals had a median error of 47% (0.09 eV; always guessing the measured median gives 34%), too strong in 6 of 14, with the right sign in 10 of 11 changes over 0.1 eV. Lone atoms' binding, nearly all on metals, had a median error of 26% (0.53 eV; always guessing the measured median gives 15%), too strong in 21 of 26, with the right sign in 48 of 62 changes over 0.1 eV. Whether the flat cluster of six is the lower gave the observed wetting in 50 of 59 pairs, and wrongly said 'wets' in 9 and 'does not wet' in 0, while guessing that metals alone are wetted gets 50. No nitride, silica or passivated face was among these. A search of twice the effort from another seed, on 25 random pairs of this sort, ended over 0.1 eV lower for 8 of 129 structures and as much higher for 1 (by at most 1.2 eV, or 11% of that one's binding against free atoms). It found 6 forms that the first hadn't, and missed 3. With a denser mesh (and a metal one layer thicker) or a wider sheet, the binding per atom of 12 clusters of four against free atoms moved by at most 0.09 eV (2%). Heaped less flat moved by at most 0.11 eV (10% of its mean size), but for one case whose new search missed the lowest heap, by 2.0 eV.", "doubts": ["Some of these results are doubtful; see the notes after them."], "note": "Its flat form's atoms differ in height by 1.1 Å, so that form isn't a level layer.", "energies_eV": {"heaped less flat, for the whole cluster (positive if flat is lower)": {"r²SCAN+rVV10": -0.37, "HSE06+D3(BJ)": -0.26}, "binding per atom, against lone adatoms": {"r²SCAN+rVV10": 1.66, "PBEsol": 1.76, "rev-vdW-DF2": 1.61, "HSE06+D3(BJ)": 1.51}, "binding of the last atom, against a lone adatom": {"r²SCAN+rVV10": 2.69, "PBEsol": 2.82, "rev-vdW-DF2": 2.52}, "energy per atom over the bulk metal": {"r²SCAN+rVV10": 1.74, "PBEsol": 1.69, "rev-vdW-DF2": 1.5}, "binding per atom, against free atoms": {"r²SCAN+rVV10": 2.4, "PBEsol": 2.39, "rev-vdW-DF2": 2.1, "HSE06+D3(BJ)": 1.96}, "binding against two clusters, of 4 and 2 atoms": {"r²SCAN+rVV10": 2.29, "PBEsol": 2.2, "rev-vdW-DF2": 1.85, "HSE06+D3(BJ)": 1.83}, "binding against two clusters, of 3 and 3 atoms": {"r²SCAN+rVV10": 2.98, "PBEsol": 3.19, "rev-vdW-DF2": 2.86}}, "agreement_on_the_sign": {"heaped less flat, for the whole cluster (positive if flat is lower)": "all 2 methods agree", "binding per atom, against lone adatoms": "all 4 methods agree"}, "changes_of_form": ["In PBEsol the flat cluster became heaped.", "In rev-vdW-DF2 the flat cluster became heaped."], "structures_in_r²SCAN+rVV10": {"surface_cell_ang": [[12.86, 0.0], [-2.05, 12.69]], "flat": {"shape": "three-dimensional", "raised_atoms": 0, "distances_between_neighbours_ang": [2.29, 2.32, 2.32, 2.33, 2.33, 2.34, 2.35, 2.36, 2.39], "each_atom's_nearest_in_the_slab_ang": ["H 2.38", "O 2.11, H 2.31", "O 2.29, H 2.57", "H 3.39", "O 2.03", "H 2.46"], "heights_over_the_clean_slab's_highest_atom_but_H_ang": [1.65, 0.98, 1.36, 2.09, 1.06, 1.36], "largest_move_of_a_slab_atom_but_H_ang": 0.38, "bader_charge_e": 0.12, "atoms'_Hirshfeld_moments_muB": [0.0, 0.0, 0.0, 0.0, 0.0, 0.0], "moment_of_the_cell_muB": 0.0, "highest_filled_and_lowest_empty_level_on_the_mesh_from_the_vacuum_eV": [-4.38, -2.54], "binding_within_the_cluster_lifted_off_and_frozen_eV": 12.0, "binding_of_that_frozen_cluster_to_the_slab_eV": 2.03, "distance_to_its_periodic_image_ang": 8.6, "atoms_from_its_middle_ang": ["Cu -0.09 0.46 0.23", "Cu 1.54 2.01 -0.44", "Cu -1.62 -1.29 -0.06", "Cu 0.53 -1.81 0.68", "Cu 2.00 -0.27 -0.35", "Cu -2.35 0.91 -0.06"], "nearest_slab_atoms_ang": ["O 3.52 -0.65 -1.64", "O 3.03 3.26 -1.25", "O -2.41 -3.08 -1.25", "H -0.65 2.37 -1.06", "H -1.78 -3.72 -0.90", "H 3.82 3.18 -0.70", "H 4.45 -0.57 -1.36", "O -0.57 2.96 -1.87", "O -0.89 -1.57 -2.78", "Si -2.16 -2.55 -2.79", "Si 3.22 -1.13 -3.19", "O 1.65 -1.40 -3.41", "O 0.28 0.79 -3.32"]}, "heaped": {"shape": "three-dimensional", "raised_atoms": 3, "distances_between_neighbours_ang": [2.26, 2.34, 2.34, 2.34, 2.36, 2.36, 2.37, 2.4, 2.41, 2.42, 2.48, 2.53], "each_atom's_nearest_in_the_slab_ang": ["O 2.01", "H 3.08", "H 2.47", "H 2.44", "H 2.46", "O 2.04"], "heights_over_the_clean_slab's_highest_atom_but_H_ang": [0.54, 2.39, 1.39, 2.23, 2.55, 1.01], "largest_move_of_a_slab_atom_but_H_ang": 0.3, "bader_charge_e": 0.14, "atoms'_Hirshfeld_moments_muB": [0.0, 0.0, 0.0, 0.0, 0.0, 0.0], "moment_of_the_cell_muB": 0.0, "highest_filled_and_lowest_empty_level_on_the_mesh_from_the_vacuum_eV": [-4.55, -3.32], "binding_within_the_cluster_lifted_off_and_frozen_eV": 12.27, "binding_of_that_frozen_cluster_to_the_slab_eV": 2.13, "distance_to_its_periodic_image_ang": 9.0, "atoms_from_its_middle_ang": ["Cu -0.22 -0.35 -1.14", "Cu 0.86 -1.34 0.70", "Cu -1.79 1.27 -0.30", "Cu 0.38 1.03 0.55", "Cu -1.39 -0.75 0.87", "Cu 2.16 0.14 -0.68"], "nearest_slab_atoms_ang": ["O -0.42 -1.14 -2.99", "O 3.76 -0.16 -1.91", "H 0.03 2.61 -1.28", "H -1.53 -2.52 -0.83", "H 4.65 0.06 -1.59", "Si 0.66 -0.42 -4.00", "Si -1.67 -2.23 -3.05", "O 0.80 1.14 -3.69", "O -1.84 -2.98 -1.64", "H 2.68 3.17 -1.34", "Si 3.64 -0.74 -3.46", "O 0.18 3.20 -2.07", "O 2.10 -1.09 -3.74"]}}, "states_in_HSE06+D3(BJ)": {"flat": {"moment_of_the_cell_muB": 0.0, "highest_filled_and_lowest_empty_level_on_the_mesh_from_the_vacuum_eV": [-4.54, -2.19]}, "heaped": {"moment_of_the_cell_muB": 0.0, "highest_filled_and_lowest_empty_level_on_the_mesh_from_the_vacuum_eV": [-4.63, -2.9]}, "clean slab": {"band_edges_from_the_vacuum_on_a_2x2_mesh_through_Gamma_eV": [-9.17, -1.4]}, "D3's_part_of_heaped_less_flat_which_can_jump_with_coordination_eV": 0.1}, "lone_adatom": {"binding_against_the_free_atom_eV": {"r²SCAN+rVV10": 0.74, "PBEsol": 0.64, "rev-vdW-DF2": 0.49, "HSE06+D3(BJ)": 0.46}, "in_r²SCAN+rVV10": {"each_atom's_nearest_in_the_slab_ang": ["O 1.99, H 2.19"], "heights_over_the_clean_slab's_highest_atom_but_H_ang": [0.67], "largest_move_of_a_slab_atom_but_H_ang": 0.48, "bader_charge_e": 0.1, "atoms'_Hirshfeld_moments_muB": [0.7], "moment_of_the_cell_muB": 1.0, "highest_filled_and_lowest_empty_level_on_the_mesh_from_the_vacuum_eV": [-4.94, -3.34]}}, "free_atom's_unpaired_electrons": {"r²SCAN+rVV10": 1.0, "PBEsol": 1.0, "rev-vdW-DF2": 1.0, "HSE06+D3(BJ)": 1.0}, "bulk_metal_cohesive_energy_eV": {"r²SCAN+rVV10": 4.14, "PBEsol": 4.08, "rev-vdW-DF2": 3.6}, "clean_slab_in_r²SCAN+rVV10": {"band_edges_from_the_vacuum_on_a_2x2_mesh_through_Gamma_eV": [-8.31, -1.59]}, "other_runs": "Those of the lone adatom, the clean slab and the other references are in this pair's record of two atoms, and each smaller cluster's in its own.", "notes_on_the_results": {"doubts": ["Under the flat cluster of 5, a slab atom over 4.5 Å away moved by 1.4 Å, so its energy may include a change of the surface itself.", "Under the heaped cluster of 5, a slab atom over 4.5 Å away moved by 0.9 Å, so its energy may include a change of the surface itself.", "The lone adatom is only metastable. A separate search found one that stretches or opens a bond of the surface, and is more strongly bound by 0.63 eV in r²SCAN+rVV10 (46% of its binding), 0.42 eV in PBEsol (40% of its binding) and 0.34 eV in rev-vdW-DF2 (41% of its binding)."]}, "run_times": ["relaxations with a learned potential, and not DFT, 5 runs (118 atoms): 1 to 36 s each on one shared H100.", "search for a cluster's structures on the learned potential PET-MAD-S v1.6.0 (118 atoms): 981 s on 8 vCPUs (AMD EPYC).", "search for a cluster's structures on the learned potential PET-OMat-S v1.0.0 (118 atoms): 1,170 s on 8 vCPUs (AMD EPYC).", "r²SCAN+rVV10 points of a first look at a cluster, in the DFT code, 13 runs (118 atoms): 85 to 129 s each on 8 vCPUs (AMD EPYC).", "r²SCAN+rVV10 points of a first look at a cluster (first steps chosen on PET-MAD-S v1.6.0, corrected to them), in the DFT code, 4 runs (118 atoms): 109 to 189 s each on 8 vCPUs (AMD EPYC).", "r²SCAN+rVV10 points of a first look at a cluster (first steps chosen on PET-OMat-S v1.0.0, corrected to them), in the DFT code, 3 runs (118 atoms): 104 to 160 s each on 8 vCPUs (AMD EPYC).", "r²SCAN+rVV10 points that relax a cluster, in the DFT code, 7 runs (118 atoms): 63 to 136 s each on 8 vCPUs (AMD EPYC).", "r²SCAN+rVV10 points that relax a cluster, with the search for lower states, in the DFT code, 3 runs (118 atoms): 297 to 332 s each on 16 vCPUs (AMD EPYC).", "search for a cluster's structures at the lone adatom's depth, on the learned potential PET-MAD-S v1.6.0 (118 atoms): 329 s on 16 vCPUs (Intel Xeon).", "search for a cluster's structures at the lone adatom's depth, on the learned potential PET-OMat-S v1.0.0 (118 atoms): 326 s on 16 vCPUs (AMD EPYC).", "r²SCAN+rVV10 points of a first look at a cluster (first steps chosen on PET-MAD-S v1.6.0, corrected to them), in the DFT code, 4 runs (118 atoms): 20 to 51 s each on one H100.", "r²SCAN+rVV10 points of a first look at a cluster (first steps chosen on PET-OMat-S v1.0.0, corrected to them), in the DFT code, 4 runs (118 atoms): 21 to 27 s each on one H100.", "PBEsol points that relax a cluster, with the search for lower states, in the DFT code, 3 runs (118 atoms): 155 to 284 s each on 16 vCPUs (AMD EPYC).", "rev-vdW-DF2 points that relax a cluster, with the search for lower states, in the DFT code, 3 runs (118 atoms): 125 to 280 s each on 16 vCPUs (AMD EPYC).", "HSE06+D3(BJ) single point of a cluster on its slab, with the search for lower states, in the DFT code (118 atoms): 58 s on one H200.", "r²SCAN+rVV10 single points of a cluster lifted off its slab, with the search for lower states, in the DFT code, 2 runs (6 atoms): 67 to 282 s each on 8 vCPUs (AMD EPYC).", "HSE06+D3(BJ) single point of a cluster on its slab, with the search for lower states, in the DFT code (118 atoms): 55 s on one H100."]}